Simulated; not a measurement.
{"property": "nucleation of a metal on a surface: a small cluster, flat against heaped", "metal": "Ti", "atoms": 5, "substrate": "α-cristobalite SiO₂(101) with 4.9 F per nm²", "series": ["Ti clusters on α-cristobalite SiO₂(101) with 4.9 F per nm², by the number of atoms", "Clusters of 5 atoms on α-cristobalite SiO₂(101) with 4.9 F per nm², by the metal", "Clusters of 5 Ti atoms, by the substrate"], "slab": "The slab was cut from the bulk crystal, with two sheets of tetrahedra. Its lowest layers are held at the bulk's places, and their cut bonds are capped with H. Its top was annealed with the learned potential PET-MAD-S 1.6, and r²SCAN+rVV10 then chose among several forms. Its cell has 104 atoms.", "method": "Plane-wave PAW DFT, with a dipole correction, a 2×2 k-mesh and 0.03 eV of Gaussian smearing, from which the energies are extrapolated to none. r²SCAN+rVV10 (cutoff 570 eV) chose the structures. PBEsol (510 eV) and rev-vdW-DF2 (510 eV) relaxed those again wherever they give a value, with no wider search. All are on r²SCAN+rVV10's lattice. In the DFT code each final energy had a search for lower electronic states with collinear spins, which doesn't try every magnetic order. There is no spin–orbit, zero-point or thermal term, and no vibrations were calculated. The free atom is in each method's lowest state, which needn't be the real atom's.", "search": "The learned potentials PET-MAD-S v1.6.0 and PET-OMat-S v1.0.0 (with D3) and a third one relaxed 490 random, grown and altered starts, and any that split or came within 4.3 Å of its periodic image was dropped. r²SCAN+rVV10 at 450 eV on a 1×1 k-mesh shifted off Γ began to relax 21 of their low structures, and went on with 8, of which 3 had the full settings. A potential also chose some of the relaxations' steps, but every structure here ends on DFT's own forces (at most 0.06 eV/Å, or 0.08 in the other relaxed methods).", "definitions": "A cluster is heaped if an atom sits on top of others, or stands over 1.2 Å above one and clearly further from the slab, so an upright one counts. Any other is called flat, and can be tilted, puckered or even three-dimensional. Either may be a saddle. One under which a bond of the slab has parted counts apart, as reacted. Reactions, alloying and defects weren't searched for. But for their difference, the energies are of the lower of flat and heaped, and a positive binding is a gain.", "known_errors": "This method missed our own marks against measurements. In r²SCAN+rVV10, dimers' binding on metals had a median error of 47% (0.09 eV; always guessing the measured median gives 34%), too strong in 6 of 14, with the right sign in 10 of 11 changes over 0.1 eV. Lone atoms' binding, nearly all on metals, had a median error of 26% (0.53 eV; always guessing the measured median gives 15%), too strong in 21 of 26, with the right sign in 48 of 62 changes over 0.1 eV. Whether the flat cluster of six is the lower gave the observed wetting in 50 of 59 pairs, and wrongly said 'wets' in 9 and 'does not wet' in 0, while guessing that metals alone are wetted gets 50. No nitride, silica or passivated face was among these. A search of twice the effort from another seed, on 25 random pairs of this sort, ended over 0.1 eV lower for 8 of 129 structures and as much higher for 1 (by at most 1.2 eV, or 11% of that one's binding against free atoms). It found 6 forms that the first hadn't, and missed 3. With a denser mesh (and a metal one layer thicker) or a wider sheet, the binding per atom of 12 clusters of four against free atoms moved by at most 0.09 eV (2%). Heaped less flat moved by at most 0.11 eV (10% of its mean size), but for one case whose new search missed the lowest heap, by 2.0 eV.", "doubts": ["Some of these results are doubtful; see the notes after them."], "note": "Its flat form's atoms differ in height by 0.9 Å, so that form isn't a level layer.", "energies_eV": {"heaped less flat, for the whole cluster (positive if flat is lower)": {"r²SCAN+rVV10": -1.53}, "binding per atom, against lone adatoms": {"r²SCAN+rVV10": 2.42, "PBEsol": 3.35}, "binding of the last atom, against a lone adatom": {"r²SCAN+rVV10": 2.93, "PBEsol": 3.84}, "energy per atom over the bulk metal": {"r²SCAN+rVV10": 2.2, "PBEsol": 2.24}, "binding per atom, against free atoms": {"r²SCAN+rVV10": 2.67, "PBEsol": 3.58}, "binding against two clusters, of 3 and 2 atoms": {"r²SCAN+rVV10": 3.09, "PBEsol": 3.52}}, "agreement_on_the_sign": {"binding per atom, against lone adatoms": "all 2 methods agree"}, "changes_of_form": ["In PBEsol the flat cluster became heaped.", "In rev-vdW-DF2 the flat cluster became heaped.", "In rev-vdW-DF2 the heaped cluster reacted with the surface.", "The methods' values for the flat cluster are of unlike magnetic states, whose atoms' moments sum to 5.7 μB in r²SCAN+rVV10, 0.2 μB in PBEsol and 0.2 μB in rev-vdW-DF2."], "reacted_over_the_lowest_intact_in_r²SCAN+rVV10_eV": -3.37, "structures_in_r²SCAN+rVV10": {"surface_cell_ang": [[12.86, 0.0], [-2.05, 12.69]], "flat": {"shape": "three-dimensional", "raised_atoms": 0, "distances_between_neighbours_ang": [2.4, 2.56, 2.58, 2.62, 2.66, 2.8, 2.86], "each_atom's_nearest_in_the_slab_ang": ["O 2.30, F 2.59", "F 2.39", "O 2.61, F 2.74, Si 2.86", "O 2.10", "F 2.12"], "heights_over_the_clean_slab's_highest_atom_but_H_ang": [0.43, 1.36, 0.6, 0.68, 1.15], "largest_move_of_a_slab_atom_but_H_ang": 1.68, "bader_charge_e": 1.95, "atoms'_Hirshfeld_moments_muB": [-1.5, 2.7, 2.6, 1.4, 0.6], "moment_of_the_cell_muB": 6.0, "highest_filled_and_lowest_empty_level_on_the_mesh_from_the_vacuum_eV": [-3.35, -2.63], "binding_within_the_cluster_lifted_off_and_frozen_eV": 7.91, "binding_of_that_frozen_cluster_to_the_slab_eV": 3.94, "distance_to_its_periodic_image_ang": 7.6, "atoms_from_its_middle_ang": ["Ti -1.62 0.97 -0.41", "Ti 0.44 2.72 0.52", "Ti 1.20 -2.49 -0.24", "Ti 0.90 0.30 -0.16", "Ti -0.91 -1.49 0.30"], "nearest_slab_atoms_ang": ["O 1.04 0.21 -2.26", "F -1.86 -1.99 -1.52", "O -1.59 0.27 -2.61", "F 1.21 4.22 -1.17", "Si -0.40 -0.91 -2.01", "F -4.01 1.83 -0.92", "O 2.08 -2.96 -2.66", "F 3.16 -4.32 -0.84", "F -0.25 -5.03 -1.28", "Si 3.43 -3.79 -2.32", "O -2.75 3.53 -2.26", "Si 1.98 0.97 -3.29"]}, "heaped": {"shape": "three-dimensional", "raised_atoms": 1, "distances_between_neighbours_ang": [2.48, 2.5, 2.5, 2.52, 2.57, 2.59, 2.62, 2.75, 2.83], "each_atom's_nearest_in_the_slab_ang": ["F 2.04", "O 2.51, F 2.57", "F 2.38", "Si 4.35", "O 2.16"], "heights_over_the_clean_slab's_highest_atom_but_H_ang": [1.22, 0.45, 1.28, 2.78, 0.75], "largest_move_of_a_slab_atom_but_H_ang": 1.53, "bader_charge_e": 1.68, "atoms'_Hirshfeld_moments_muB": [-1.4, 1.0, 0.8, 1.2, 0.4], "moment_of_the_cell_muB": 2.0, "highest_filled_and_lowest_empty_level_on_the_mesh_from_the_vacuum_eV": [-3.47, -2.57], "binding_within_the_cluster_lifted_off_and_frozen_eV": 10.31, "binding_of_that_frozen_cluster_to_the_slab_eV": 3.06, "distance_to_its_periodic_image_ang": 9.3, "atoms_from_its_middle_ang": ["Ti -0.61 -2.13 -0.08", "Ti -1.13 0.45 -0.85", "Ti 0.71 1.94 -0.02", "Ti -0.25 0.20 1.48", "Ti 1.28 -0.46 -0.54"], "nearest_slab_atoms_ang": ["F -1.42 -2.80 -1.83", "O 1.55 -0.70 -2.67", "F 1.61 3.38 -1.68", "Si 0.05 -1.66 -2.44", "O -1.10 -0.58 -3.13", "F -3.60 0.96 -1.34", "O -2.23 2.50 -2.72", "Si -3.56 1.59 -2.81"]}, "reacted": {"shape": "three-dimensional", "distances_between_neighbours_ang": [2.45, 2.58, 2.6, 2.61, 2.67, 2.76, 2.77, 2.9, 3.13], "each_atom's_nearest_in_the_slab_ang": ["O 2.17, O 2.20, O 2.31", "F 1.99, F 2.04", "F 2.03", "F 2.02, O 2.32", "F 1.97"], "heights_over_the_clean_slab's_highest_atom_but_H_ang": [-1.22, 0.14, 1.04, 0.34, 0.76], "slab_bonds_parted": {"F–Si": 2}, "largest_move_of_a_slab_atom_but_H_ang": 2.95, "bader_charge_e": 4.45, "atoms'_Hirshfeld_moments_muB": [-0.3, 0.9, 1.3, -1.3, 1.2], "moment_of_the_cell_muB": 2.0, "highest_filled_and_lowest_empty_level_on_the_mesh_from_the_vacuum_eV": [-3.83, -2.89], "distance_to_its_periodic_image_ang": 8.8, "atoms_from_its_middle_ang": ["Ti 0.49 -0.27 -1.43", "Ti -1.17 2.01 -0.08", "Ti 0.98 0.87 0.83", "Ti -1.34 -0.73 0.13", "Ti 1.03 -1.88 0.55"], "nearest_slab_atoms_ang": ["F -0.76 -2.32 1.23", "F -0.11 2.41 1.56", "F -2.83 2.27 -1.22", "O -1.42 -1.01 -2.17", "O 1.75 1.04 -2.67", "O 1.81 -1.48 -2.89", "O 0.09 2.94 -1.89", "Si 1.50 2.14 -1.33", "Si -2.29 0.62 -1.91", "Si 1.35 -2.79 -1.85", "F -2.09 4.56 -0.33", "Si 2.77 -0.17 -3.10", "Si -0.94 2.90 -3.17", "O -1.63 1.44 -3.22", "O -0.09 -3.26 -2.60", "O -2.56 -3.26 -1.58", "Si -1.54 -2.57 -2.65"]}}, "lone_adatom": {"binding_against_the_free_atom_eV": {"r²SCAN+rVV10": 0.25, "PBEsol": 0.23, "rev-vdW-DF2": 0.28}, "in_r²SCAN+rVV10": {"each_atom's_nearest_in_the_slab_ang": ["O 2.73"], "heights_over_the_clean_slab's_highest_atom_but_H_ang": [0.97], "largest_move_of_a_slab_atom_but_H_ang": 0.1, "bader_charge_e": 0.18, "atoms'_Hirshfeld_moments_muB": [3.7], "moment_of_the_cell_muB": 4.0, "highest_filled_and_lowest_empty_level_on_the_mesh_from_the_vacuum_eV": [-3.04, -2.44]}}, "free_atom's_unpaired_electrons": {"r²SCAN+rVV10": 4.0, "PBEsol": 4.0, "rev-vdW-DF2": 3.5, "HSE06+D3(BJ)": 2.0}, "bulk_metal_cohesive_energy_eV": {"r²SCAN+rVV10": 4.88, "PBEsol": 5.82, "rev-vdW-DF2": 5.38}, "clean_slab_in_r²SCAN+rVV10": {"band_edges_from_the_vacuum_on_a_2x2_mesh_through_Gamma_eV": [-9.39, -2.32]}, "other_runs": "Those of the lone adatom, the clean slab and the other references are in this pair's record of two atoms, and each smaller cluster's in its own.", "notes_on_the_results": {"doubts": ["Under the flat cluster of 4, a slab atom over 4.5 Å away moved by 0.7 Å, so its energy may include a change of the surface itself.", "With 1, 2, 3, 4 and 5 Ti a reacted structure lies lower in r²SCAN+rVV10, so the intact ones that the energies use are only metastable."]}, "run_times": ["relaxations with a learned potential, and not DFT, 5 runs (109 atoms): 1 to 30 s each on one shared H100.", "search for a cluster's structures on the learned potential PET-MAD-S v1.6.0 (109 atoms): 957 s on 8 vCPUs (AMD EPYC).", "search for a cluster's structures on the learned potential PET-OMat-S v1.0.0 (109 atoms): 684 s on 8 vCPUs (AMD EPYC).", "r²SCAN+rVV10 points of a first look at a cluster, in the DFT code, 10 runs (109 atoms): 140 to 661 s each on 8 vCPUs (AMD EPYC, Intel Xeon).", "r²SCAN+rVV10 points of a first look at a cluster (first steps chosen on PET-MAD-S v1.6.0, corrected to them), in the DFT code, 6 runs (109 atoms): 292 to 804 s each on 8 vCPUs (AMD EPYC, Intel Xeon).", "r²SCAN+rVV10 points of a first look at a cluster (first steps chosen on PET-OMat-S v1.0.0, corrected to them), in the DFT code, 5 runs (109 atoms): 142 to 632 s each on 8 vCPUs (AMD EPYC, AMD EPYC 9755, Intel Xeon).", "r²SCAN+rVV10 points that relax a cluster (first steps chosen on PET-MAD-S v1.6.0, corrected to them), in the DFT code (109 atoms): 1,423 s on 8 vCPUs (Intel Xeon).", "r²SCAN+rVV10 points that relax a cluster (first steps chosen on PET-OMat-S v1.0.0, corrected to them), in the DFT code, 4 runs (109 atoms): 294 to 1,459 s each on 8 vCPUs (AMD EPYC, Intel Xeon).", "r²SCAN+rVV10 points that relax a cluster, in the DFT code, 3 runs (109 atoms): 636 to 2,024 s each on 8 vCPUs (AMD EPYC).", "r²SCAN+rVV10 points that relax a cluster, with the search for lower states (first steps chosen on PET-OMat-S v1.0.0, corrected to them), in the DFT code, 2 runs (109 atoms): 1,144 to 2,183 s each on 16 vCPUs (AMD EPYC).", "r²SCAN+rVV10 points that relax a cluster, with the search for lower states, in the DFT code (109 atoms): 681 s on 16 vCPUs (AMD EPYC).", "PBEsol points that relax a cluster, with the search for lower states (first steps chosen on PET-OMat-S v1.0.0, corrected to them), in the DFT code (109 atoms): 1,311 s on 16 vCPUs (Intel Xeon).", "PBEsol points that relax a cluster, with the search for lower states, in the DFT code, 3 runs (109 atoms): 304 to 1,523 s each on 16 vCPUs (AMD EPYC, Intel Xeon).", "rev-vdW-DF2 points that relax a cluster, with the search for lower states (first steps chosen on PET-OMat-S v1.0.0, corrected to them), in the DFT code (109 atoms): 5,131 s on 16 vCPUs (Intel Xeon).", "rev-vdW-DF2 points that relax a cluster, with the search for lower states, in the DFT code, 3 runs (109 atoms): 881 to 1,040 s each on 16 vCPUs (AMD EPYC, Intel Xeon).", "r²SCAN+rVV10 single points of a cluster lifted off its slab, with the search for lower states, in the DFT code, 2 runs (5 atoms): 1,188 to 1,945 s each on 8 vCPUs (AMD EPYC 9755)."]}